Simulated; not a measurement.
{"formula": "W3RhB3", "space_group": "Cmcm", "property": "Bader charges", "method": {"name": "r²SCAN, with Bader's analysis of the density", "program": "our DFT code", "known_error": "In our tests on over 100 crystals, our DFT code's and VASP's mean charges of an element differed by 0.01 e in the median, and by about 0.3 e at most, in perchlorates, where our DFT code's match a calculation with all the electrons."}, "notes": ["Sites are numbered by element in the order of the structure's list, and are given only where an element's atoms differ by 0.05 e or more.", "A Bader charge is not an oxidation state: in a salt it's usually smaller, and in an alloy it also counts how the atoms share the space.", "Our own script averages the atoms' charges, and gives any maximum of the density on a bond between two like atoms of a non-metal or metalloid to those atoms.", "Electrons between the atoms, as in an electride, count as an atom's unless the density has a maximum there.", "The values leave out spin–orbit coupling."], "structure": {"cell": {"a": 3.195, "b": 8.636, "c": 11.079}, "sites": [["W", "4c", 0, 0.0011, 0.25], ["W", "8f", 0, 0.2858, 0.1136], ["Rh", "4a", 0, 0, 0], ["B", "4c", 0, 0.7103, 0.25], ["B", "8f", 0, 0.4066, 0.6111]], "relaxed_in": "r²SCAN", "starting_structure": "a guess, made by putting other elements into another crystal's structure, and relaxing or resizing it with learned potentials"}, "values": {"mean_charges_e": {"W": 0.9, "Rh": -0.68, "B": -0.67}, "charges_of_unlike_sites_e": {"B1": -0.82, "B2": -0.6}, "mean_basin_volumes_Å3": {"W": 13.0, "Rh": 13.9, "B": 7.8}}, "ground_state": {"method": "r²SCAN", "program": "our DFT code", "energy_above_hull_meV_per_atom": 11, "magnetic_order": "none"}, "run_times": {"this_property": ["Our DFT code, r²SCAN single point with Bader charges (14 atoms, 648 k-points): 24 s on 16 vCPUs (AMD EPYC)."]}}